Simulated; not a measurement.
{"material": "P4/mmm Sr₂Nb₅O₉(001) on I-4 Hg₂GeSe₄(001)", "family": "metals on semiconductors and insulators", "design": {"substrate": "Hg2GeSe4", "film": "Sr2Nb5O9", "fit": 1}, "method": "One abrupt interface between two stoichiometric slabs in vacuum, at 0 K, with the film strained to the substrate. Indices are on the axes of each space group's standard setting. Each crystal was relaxed beforehand in r²SCAN+rVV10 in VASP. The learned potential PET-MAD ranked its faces and endings, and with D3 chose the arrangement, and but for magnetic metals and some other magnets set the film's thinning and inner displacements and each slab's far face, which DFT holds as they are. r²SCAN+rVV10 in our DFT code (PAW, 480 eV, dipole correction) relaxed up to 6 Å on each side of the interface, and the same atoms of each slab alone, for up to three pairs of endings. The values are those of the pair with the highest work of separation less the cost of its two cuts, which is the potential's less what the bare slabs gain in DFT. Band edges are those of the unstrained bulk crystals in HSE06, plus any spin–orbit shift from r²SCAN in VASP, lined up by the atoms' potentials in each slab's middle, and followed to the interface along any field there.", "check_against_measurements": {"summary": "The barriers were compared with published measurements on 249 pairs, whatever face was measured and with a pair's two barriers related by its measured gap, and were 0.45 eV off for electrons and 0.53 for holes (root mean square), with the largest misses on wide gaps. Their differences between two substrates under one metal beat predicting none, though for electrons only narrowly without the gaps of over 5 eV, but those between two metals on one substrate didn't: they were 0.44 eV off against 0.38, though 70% of those measured at 0.2 eV or more had the right sign. The works were compared with those of 62 pairs, mostly from liquid drops on ceramics or glass and then raised by 28% (the median by which the solid metals' calculated surface energies exceed their liquids' measured surface tensions), and were 0.76 J/m² too high on average, most of all on nitrides, SiC and diamond, and their differences were worse than predicting none (1.04 against 0.54 J/m²). The dipole is unchecked. Where two metals' barriers were calculated to differ by 0.65 eV or more, the measured difference was typically a third of that, so a ranking of metals is the calculation's, and may not hold in real contacts. The 25 electron barriers that were calculated at 0.6 eV or less, with 1.5 eV or more for holes, were 0.5 eV too low on average. About a fifth of the library was added after this comparison: most of its magnets, ordered alloys and semimetals, every crystal of over 24 atoms, and those with Pr, Nd or a noble gas. Eleven electron barriers with those metals, seven of them Cr's, were then 0.77 eV off, or 0.43 without Cr on BN, which was 2.2 eV too low. Three more were stopped unfinished.", "properties": {"electron barrier": {"bar": "missed, with an error in a change of substrate of 0.63 eV, against a bar of 0.40 and 1.31 for predicting no change", "least_change_taken_as_resolved": "0.65 eV"}, "hole barrier": {"bar": "missed, with an error in a change of substrate of 0.80 eV, against a bar of 0.40 and 1.71 for predicting no change", "least_change_taken_as_resolved": "0.8 eV"}}, "failed": {"a barrier's change between two metals on one substrate": "an error of 0.44 eV, against a bar of 0.40 and 0.38 for predicting no change", "work of separation": "an error in a change of 1.04 J/m², against a bar of 0.45 and 0.54 for predicting no change"}}, "known_limit": "Against measurements of liquid metals on crystals with a gap, this method's works of separation did worse than predicting no change. They are those of ideal, clean faces, and can be many times the measured ones, above all on diamond, SiC and nitrides. Our DFT code often warns that a k-mesh, which is shifted off Γ, lacks the crystal's symmetry. For 107 bulk crystals with that warning, the HSE06 gaps were within 0.1 eV of VASP's. Its effect on the slabs is untested.", "warnings": ["Nothing tests how far the two crystals would react in time, or whether this interface could be grown. Other faces, endings or oxygen contents can give very different values."], "caution": "Some of these results are doubtful; see the notes after them.", "substrate": {"formula": "Hg2GeSe4", "space_group": "I-4", "lattice_lengths_A": [5.728, 5.728, 11.331], "face": "(001)", "cells_in_the_ending": 2, "outer_planes_before_relaxing": "Hg, Se₄ at 1.3 Å, Hg₂Ge₂ at 2.8 Å", "on_the_relaxed_bare_face": "each element's outermost atom lies at a depth of 0.0 Å for Hg, 0.1 Å for Se and 1.5 Å for Ge", "hse06_gap_eV": 1.12, "r2scan_rvv10_gap_without_spin_orbit_coupling_eV": 0.77, "spin_orbit_coupling_included": true, "bare_ionisation_energy_eV": 5.76, "bare_electron_affinity_eV": 4.64}, "film": {"formula": "Sr2Nb5O9", "space_group": "P4/mmm", "lattice_lengths_A": [4.14, 4.14, 12.001], "face": "(001)", "cells_in_the_ending": 1, "outer_planes_before_relaxing": "SrO, NbO₂ at 2.0 Å", "on_the_relaxed_bare_face": "each element's outermost atom lies at a depth of 0.0 Å for O, 0.2 Å for Sr and 2.0 Å for Nb", "note": "The lattice lengths are the unstrained crystal's, and the bare levels the strained film's.", "bare_work_function_eV": 1.94}, "fit": "4 cells of Sr₂Nb₅O₉(001) on 2 of Hg₂GeSe₄(001), with [110] along [010], in 65.6 Å² and 120 atoms; the film is strained by −2.2% and −2.2% in the plane and +1.4% along its normal", "values": {"electron_barrier_eV": -0.23, "hole_barrier_eV": 1.35, "work_of_separation_J_per_m2": 1.38, "shortest_distance_across_A": 3.03, "interface_dipole_eV": -2.47}, "standard_errors": {"electron_barrier_eV": 0.23, "hole_barrier_eV": 0.23, "interface_dipole_eV": 0.23}, "definitions": {"electron_barrier_eV": "The substrate's conduction edge less the Fermi level.", "hole_barrier_eV": "The Fermi level less the substrate's valence edge.", "work_of_separation_J_per_m2": "The energy to part the interface into two relaxed slabs, with the film still strained.", "shortest_distance_across_A": "The shortest distance between an atom of the substrate and one of the film.", "interface_dipole_eV": "How far joining raises the film's levels against the substrate's, from where a common vacuum level puts them.", "standard_errors": "Rough allowances for tied endings, a field in a slab, charge in r²SCAN's bands or a semimetal's gap on the k-mesh. They aren't statistical, and leave out the method's own error."}, "search": ["the learned potential PET-MAD, with D3's dispersion, relaxed 32 placings of 2 pairs of endings, and has a work of separation of 1.43 J/m² for this one", "Hg₂GeSe₄(001) is made neutral by a partly filled outer plane, and ends, before relaxing and in 2 cells of its face, in Hg, Se₄ at 1.3 Å, Hg₂Ge₂ at 2.8 Å", "Sr₂Nb₅O₉ ends, before relaxing and in one cell of its face, in SrO, NbO₂ at 2.0 Å"], "other_endings": ["in the same DFT with Sr₂Nb₅O₉ ending in NbO₂, Nb₂O at 2.1 Å, which ranks 0.48 J/m² behind: electron barrier 0.06 eV, hole barrier 1.06 eV, dipole −1.97 eV and work of separation 0.91 J/m², with a bare work function of 2.73 eV for Sr₂Nb₅O₉ and Nb–Se nearest across (its joined cell's furthest atom, of Hg, moved 1.20 Å; less sure, for charge in r²SCAN's own bands and a rearranged joined cell)"], "bonding": "shortest distance across 3.03 Å (Sr–Hg, the film's atom first); contacts within 1.17 times their covalent radii and 0.7 Å of both atoms' shortest: Sr–Hg 3.0 per nm² at 3.03 Å, Sr–Se 12.2 per nm² at 3.20–3.43 Å", "structure": {"cell_A": [[0.0, 5.728, 0.0], [-11.456, 0.0, 0.0], [0.0, 0.0, 48.0]], "symbols": "Hg Se Se Se Se Hg Ge Hg Ge Se Se Se Se Hg Hg Se Se Se Se Hg Ge Hg Ge Se Se Se Se Hg Hg Se Se Se Se Hg Ge Hg Ge Se Se Se Se Hg Hg Se Se Se Se Hg Ge Hg Ge Se Se Se Se Hg O O Nb Nb Nb O Nb O O Sr O Nb O O O Sr O O Nb Nb Nb O Nb O O Sr O Nb O O O Sr O O Nb Nb Nb O Nb O O Sr O Nb O O O Sr O O Nb Nb Nb O Nb O O Sr O Nb O O O Sr", "substrate_atoms": 56, "positions_from_the_learned_potential_A": [[-2.87, 0.0, 7.45], [-1.01, 4.12, 7.7], [-10.27, 1.37, 7.57], [-6.92, 4.37, 7.57], [-4.73, 1.61, 7.7], [-8.59, 2.87, 8.93], [-11.28, 0.02, 9.14], [-2.87, 2.87, 9.44], [-5.91, 5.71, 9.14], [-9.91, 4.57, 10.66], [-1.43, 1.02, 10.66], [-4.31, 4.71, 10.65], [-7.27, 1.16, 10.66], [-0.0, 2.86, 11.99], [-5.73, 2.86, 11.99], [-9.68, 1.37, 13.33], [-7.5, 4.36, 13.33], [-3.95, 1.37, 13.33], [-1.78, 4.36, 13.33], [-5.73, 5.73, 14.82], [-8.59, 2.86, 14.82], [-0.0, 5.73, 14.82], [-2.86, 2.86, 14.82], [-7.1, 1.78, 16.32], [-10.09, 3.95, 16.32], [-1.37, 1.78, 16.32], [-4.36, 3.95, 16.32], [-8.59, 5.73, 17.66], [-2.86, 5.73, 17.66], [-6.82, 4.23, 19.0], [-4.64, 1.5, 19.0], [-1.09, 4.23, 19.0], [-10.37, 1.5, 19.0], [-2.86, 2.86, 20.49], [-5.73, 5.73, 20.49], [-8.59, 2.86, 20.49], [-0.0, 5.73, 20.49], [-4.23, 4.64, 21.98], [-7.22, 1.09, 21.98], [-9.96, 4.64, 21.98], [-1.5, 1.09, 21.98], [-5.73, 2.87, 23.23], [-11.41, 2.83, 23.26], [-3.96, 1.43, 24.64], [-1.81, 4.26, 24.68], [-9.66, 1.41, 24.75], [-7.5, 4.29, 24.66], [-0.07, 5.67, 25.95], [-2.98, 2.88, 26.24], [-5.75, 5.73, 25.95], [-8.47, 2.84, 26.28], [-1.66, 1.6, 27.69], [-4.29, 4.25, 27.65], [-7.0, 1.6, 27.69], [-9.8, 4.24, 27.67], [-10.27, 1.26, 28.41], [-10.0, 4.4, 40.55], [-1.41, 4.4, 40.55], [-11.43, 0.11, 40.44], [-10.0, 4.39, 38.47], [-1.41, 4.4, 38.47], [-11.43, 2.96, 38.31], [-11.43, 0.1, 36.4], [-10.0, 4.4, 36.27], [-1.41, 4.4, 36.27], [-11.42, 2.98, 34.38], [-11.27, 0.17, 34.28], [-11.44, 0.1, 32.28], [-10.12, 4.27, 32.2], [-1.5, 4.44, 32.77], [-0.58, 5.56, 30.52], [-0.26, 3.13, 30.26], [-4.27, 4.4, 40.55], [-7.14, 4.4, 40.55], [-5.7, 0.11, 40.44], [-4.27, 4.39, 38.47], [-7.14, 4.4, 38.47], [-5.71, 2.96, 38.31], [-5.71, 0.1, 36.4], [-4.27, 4.4, 36.27], [-7.14, 4.4, 36.27], [-5.72, 2.94, 34.4], [-5.58, 0.24, 34.34], [-5.7, 0.06, 32.37], [-4.39, 4.26, 32.53], [-7.23, 4.52, 32.65], [-5.7, 5.57, 30.45], [-5.57, 2.96, 30.24], [-1.41, 1.54, 40.55], [-4.27, 1.53, 40.55], [-2.84, 2.97, 40.44], [-1.41, 1.53, 38.47], [-4.28, 1.53, 38.47], [-2.84, 0.1, 38.31], [-2.84, 2.96, 36.4], [-1.41, 1.53, 36.27], [-4.28, 1.53, 36.27], [-2.88, 0.14, 34.41], [-2.98, 2.78, 34.36], [-2.82, 2.98, 32.39], [-1.27, 1.7, 32.42], [-4.14, 1.4, 32.17], [-2.79, 3.27, 30.52], [-3.01, 0.03, 30.08], [-7.14, 1.54, 40.55], [-10.0, 1.53, 40.55], [-8.57, 2.97, 40.44], [-7.13, 1.53, 38.47], [-10.0, 1.53, 38.47], [-8.57, 0.1, 38.31], [-8.57, 2.96, 36.4], [-7.14, 1.53, 36.27], [-10.0, 1.53, 36.27], [-8.6, 0.14, 34.39], [-8.67, 2.86, 34.27], [-8.57, 2.94, 32.25], [-7.02, 1.58, 32.37], [-9.89, 1.4, 32.05], [-8.05, 3.22, 30.48], [-8.21, 5.67, 30.18]], "relaxed_positions_A": [[-2.87, 0.0, 7.45], [-1.01, 4.12, 7.7], [-10.27, 1.37, 7.57], [-6.92, 4.37, 7.57], [-4.73, 1.61, 7.7], [-8.59, 2.87, 8.93], [-11.28, 0.02, 9.14], [-2.87, 2.87, 9.44], [-5.91, 5.71, 9.14], [-9.91, 4.57, 10.66], [-1.43, 1.02, 10.66], [-4.31, 4.71, 10.65], [-7.27, 1.16, 10.66], [0.0, 2.86, 11.99], [-5.73, 2.86, 11.99], [-9.68, 1.37, 13.33], [-7.5, 4.36, 13.33], [-3.95, 1.37, 13.33], [-1.78, 4.36, 13.33], [-5.73, 5.73, 14.82], [-8.59, 2.86, 14.82], [0.0, 5.73, 14.82], [-2.86, 2.86, 14.82], [-7.1, 1.78, 16.32], [-10.09, 3.95, 16.32], [-1.37, 1.78, 16.32], [-4.36, 3.95, 16.32], [-8.59, 5.73, 17.66], [-2.86, 5.73, 17.66], [-6.82, 4.23, 19.0], [-4.64, 1.5, 19.0], [-1.09, 4.23, 19.0], [-10.37, 1.5, 19.0], [-2.86, 2.86, 20.49], [-5.73, 5.73, 20.49], [-8.59, 2.86, 20.49], [0.0, 5.73, 20.49], [-4.23, 4.64, 21.98], [-7.22, 1.09, 21.98], [-9.96, 4.64, 21.98], [-1.5, 1.09, 21.98], [-5.72, 2.86, 23.27], [-11.42, 2.84, 23.3], [-3.97, 1.41, 24.64], [-1.83, 4.27, 24.64], [-9.67, 1.39, 24.71], [-7.49, 4.32, 24.62], [-0.11, 5.68, 25.97], [-2.96, 2.87, 26.23], [-5.73, 5.71, 26.03], [-8.49, 2.87, 26.22], [-1.63, 1.58, 27.66], [-4.25, 4.22, 27.66], [-7.05, 1.62, 27.66], [-9.84, 4.25, 27.61], [-10.18, 1.3, 28.37], [-9.99, 4.4, 40.54], [-1.4, 4.4, 40.54], [-11.43, 0.11, 40.43], [-9.99, 4.39, 38.46], [-1.41, 4.4, 38.46], [-11.43, 2.96, 38.3], [-11.43, 0.1, 36.39], [-10.0, 4.4, 36.26], [-1.41, 4.4, 36.26], [-11.43, 2.99, 34.4], [-11.3, 0.16, 34.26], [-11.44, 0.1, 32.26], [-10.14, 4.23, 32.22], [-1.54, 4.5, 32.66], [-0.47, 5.58, 30.47], [-0.22, 3.12, 30.29], [-4.27, 4.4, 40.54], [-7.13, 4.4, 40.54], [-5.7, 0.11, 40.43], [-4.26, 4.39, 38.46], [-7.13, 4.4, 38.46], [-5.7, 2.96, 38.3], [-5.7, 0.1, 36.39], [-4.27, 4.4, 36.26], [-7.13, 4.4, 36.26], [-5.72, 2.95, 34.41], [-5.6, 0.2, 34.31], [-5.69, 0.07, 32.35], [-4.43, 4.21, 32.47], [-7.26, 4.57, 32.58], [-5.7, 5.6, 30.43], [-5.63, 2.97, 30.27], [-1.4, 1.54, 40.54], [-4.27, 1.53, 40.54], [-2.84, 2.97, 40.43], [-1.4, 1.53, 38.46], [-4.27, 1.53, 38.46], [-2.84, 0.1, 38.3], [-2.84, 2.96, 36.39], [-1.4, 1.53, 36.26], [-4.27, 1.53, 36.26], [-2.86, 0.13, 34.42], [-2.92, 2.82, 34.33], [-2.82, 2.97, 32.36], [-1.23, 1.71, 32.38], [-4.09, 1.36, 32.19], [-2.77, 3.21, 30.48], [-2.94, 0.02, 30.16], [-7.13, 1.54, 40.54], [-10.0, 1.53, 40.54], [-8.56, 2.97, 40.43], [-7.13, 1.53, 38.46], [-10.0, 1.53, 38.46], [-8.56, 0.1, 38.3], [-8.56, 2.96, 36.39], [-7.13, 1.53, 36.26], [-10.0, 1.53, 36.26], [-8.59, 0.12, 34.42], [-8.64, 2.88, 34.26], [-8.56, 2.94, 32.25], [-6.96, 1.64, 32.33], [-9.84, 1.37, 32.05], [-8.12, 3.22, 30.45], [-8.25, 5.69, 30.28]], "largest_force_eV_per_A": 0.011}, "notes_on_the_results": {"warnings": ["Hg₂GeSe₄'s bare levels, and so the dipole, are those of its partly filled plane, and may be far from a real surface's. So may the line-up, where the crystals hardly bond.", "The Fermi level has reached r²SCAN's own conduction band, whose carriers hold it back, so the barriers are less sure. The edges are read just behind the relaxed atoms.", "A negative barrier's size isn't reliable, since the edges were corrected after the charge had settled, and the k-mesh misses the band's extremum. It means that there is little or no barrier, and that the other is about the gap.", "The joined cell has rearranged, moving an atom of Hg in Hg₂GeSe₄ by 2.1 Å, and another search could end elsewhere."]}, "run_times": ["structure search with the learned potential PET-MAD and D3 (120 atoms): 350 s on 16 vCPUs (AMD EPYC).", "r²SCAN+rVV10 potentials and edges of a bulk crystal in our DFT code (7 atoms): 12 s on 16 vCPUs (AMD EPYC).", "HSE06 band edges of a bulk crystal in our DFT code (7 atoms): 19 s on 16 vCPUs (AMD EPYC).", "r²SCAN+rVV10 relaxation of a slab in our DFT code, 2 runs (56 to 120 atoms): 67 to 1,031 s each on 16 vCPUs (AMD EPYC).", "r²SCAN+rVV10 single point of a slab in our DFT code, 2 runs (56 to 120 atoms): 92 to 536 s each on 16 vCPUs (AMD EPYC, Intel Xeon).", "r²SCAN+rVV10 relaxation of a slab in our DFT code, 3 runs (64 to 120 atoms): 197 to 3,689 s each on 16 vCPUs (AMD EPYC, Intel Xeon).", "r²SCAN+rVV10 single point of a slab in our DFT code, 3 runs (64 to 120 atoms): 111 to 4,598 s each on 16 vCPUs (AMD EPYC, Intel Xeon)."]}